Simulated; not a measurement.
{"series": "Wet etching by OH⁻, with 2 further water molecules: Si–H, with H or SiH₃ on the centre", "what_changes": "the number of SiH₃ groups on the centre", "about": "These values are gathered from the members' own records, and the series may have further members that aren't given here. A pair of members is compared in the methods that have both. The methods disagree on it if two put it in opposite orders, each by more than any stated margin, and it's otherwise too close to tell if one is within that margin. Signs are counted likewise. A percentage is null where the mean size is within the margin. Agreement between methods doesn't show that they're right.", "quantities": [{"quantity": "the free-energy barrier at 25 °C, in kJ/mol, as the largest rise from the separate reactants, their complex or an intermediate", "methods_and_checks": ["Each cluster is a free molecule, whose name gives the bond that breaks after a dash, or as atoms 1 and 2 of its SMILES, and one step's rate isn't a film's etch rate. The functionals' values are def2-TZVPD single points by PySCF 2.15.1, in SMD water unless another continuum is named, on B3LYP-D4's structures, which a learned potential proposed, and with B3LYP-D4's vibrations. Any CCSD(T) is Psi4 1.11's DLPNO, with MP2's correction to the basis limit and ωB97M-V's solvation. The separate reactants are the cluster alone, and the etchant with its waters, each at 1 mol/L but for water, which is pure. Every method's barrier is along the path whose top is the lowest found by ωB97M-V, though it may start from a minimum beside that path, and every method's highest free energy is on that same path, which needn't be the lowest by the other methods. These calculations missed their check against measurements. ωB97M-V's barriers are 13 kJ/mol (17%) off on average for molecules in water, and order 49 of 53 clearly different pairs rightly, but its differences are about as far off as the measured ones are large. Against films' etch rates it's 27 kJ/mol (30%) off for Si, Ge and their compounds, and 44 (54%) too low for metals' oxides. It orders only 24 of 35 clear pairs of films rightly, and wrongly makes nitride faster than silica in dilute HF, and Ge slower than Si in H₂O₂.", "Water's own path also runs in such a bath, so a barrier above water's doesn't mean that this etchant slows the step."], "members": [{"member": "SiH(SiH₃)₂–H", "note": "Associative. Its record lists a doubt.", "ωB97M-V": 52.6, "PBE0-D3(BJ)": 50.0, "r²SCAN-D4": 47.4, "LC-ωPBE-D3(BJ)": 58.3, "CCSD(T)": 63.3, "ωB97M-V in C-PCM": 44.5}, {"member": "Si(SiH₃)₃–H", "note": "Associative.", "ωB97M-V": 64.7, "PBE0-D3(BJ)": 62.1, "r²SCAN-D4": 59.6, "LC-ωPBE-D3(BJ)": 71.7, "CCSD(T)": 75.6, "ωB97M-V in C-PCM": 56.6}], "agreement": {"margin": 4.0, "all methods": {"on_each_member's_sign": {"agree": 2, "disagree": 0}, "on_each_pair's_order": {"agree": 1, "disagree": 0}}, "PBE0-D3(BJ) against ωB97M-V": {"on_each_member's_sign": {"agree": 2, "disagree": 0}, "on_each_pair's_order": {"agree": 1, "disagree": 0}, "mean_difference": -2.6, "mean_absolute_difference_as_percent_of_the_mean_size": 4.4, "mean_absolute_difference_in_changes_between_members_as_percent_of_their_mean_size": 0.0}, "r²SCAN-D4 against ωB97M-V": {"on_each_member's_sign": {"agree": 2, "disagree": 0}, "on_each_pair's_order": {"agree": 1, "disagree": 0}, "mean_difference": -5.15, "mean_absolute_difference_as_percent_of_the_mean_size": 8.8, "mean_absolute_difference_in_changes_between_members_as_percent_of_their_mean_size": 0.8}, "LC-ωPBE-D3(BJ) against ωB97M-V": {"on_each_member's_sign": {"agree": 2, "disagree": 0}, "on_each_pair's_order": {"agree": 1, "disagree": 0}, "mean_difference": 6.35, "mean_absolute_difference_as_percent_of_the_mean_size": 10.8, "mean_absolute_difference_in_changes_between_members_as_percent_of_their_mean_size": 10.7}, "CCSD(T) against ωB97M-V": {"on_each_member's_sign": {"agree": 2, "disagree": 0}, "on_each_pair's_order": {"agree": 1, "disagree": 0}, "mean_difference": 10.8, "mean_absolute_difference_as_percent_of_the_mean_size": 18.4, "mean_absolute_difference_in_changes_between_members_as_percent_of_their_mean_size": 1.7}, "ωB97M-V in C-PCM against ωB97M-V": {"on_each_member's_sign": {"agree": 2, "disagree": 0}, "on_each_pair's_order": {"agree": 1, "disagree": 0}, "mean_difference": -8.1, "mean_absolute_difference_as_percent_of_the_mean_size": 13.8, "mean_absolute_difference_in_changes_between_members_as_percent_of_their_mean_size": 0.0}}}, {"quantity": "the path's highest free energy above the separate reactants at 25 °C, in kJ/mol", "methods_and_checks": ["Each cluster is a free molecule, whose name gives the bond that breaks after a dash, or as atoms 1 and 2 of its SMILES, and one step's rate isn't a film's etch rate. The functionals' values are def2-TZVPD single points by PySCF 2.15.1, in SMD water unless another continuum is named, on B3LYP-D4's structures, which a learned potential proposed, and with B3LYP-D4's vibrations. Any CCSD(T) is Psi4 1.11's DLPNO, with MP2's correction to the basis limit and ωB97M-V's solvation. The separate reactants are the cluster alone, and the etchant with its waters, each at 1 mol/L but for water, which is pure. Every method's barrier is along the path whose top is the lowest found by ωB97M-V, though it may start from a minimum beside that path, and every method's highest free energy is on that same path, which needn't be the lowest by the other methods. These calculations missed their check against measurements. ωB97M-V's barriers are 13 kJ/mol (17%) off on average for molecules in water, and order 49 of 53 clearly different pairs rightly, but its differences are about as far off as the measured ones are large. Against films' etch rates it's 27 kJ/mol (30%) off for Si, Ge and their compounds, and 44 (54%) too low for metals' oxides. It orders only 24 of 35 clear pairs of films rightly, and wrongly makes nitride faster than silica in dilute HF, and Ge slower than Si in H₂O₂.", "Water's own path also runs in such a bath, so a barrier above water's doesn't mean that this etchant slows the step."], "members": [{"member": "SiH(SiH₃)₂–H", "ωB97M-V": 52.6, "PBE0-D3(BJ)": 50.0, "r²SCAN-D4": 47.4, "LC-ωPBE-D3(BJ)": 58.3, "CCSD(T)": 63.3, "ωB97M-V in C-PCM": 44.5}, {"member": "Si(SiH₃)₃–H", "ωB97M-V": 64.7, "PBE0-D3(BJ)": 62.1, "r²SCAN-D4": 59.6, "LC-ωPBE-D3(BJ)": 71.7, "CCSD(T)": 75.6, "ωB97M-V in C-PCM": 56.6}], "agreement": {"margin": 4.0, "all methods": {"on_each_member's_sign": {"agree": 2, "disagree": 0}, "on_each_pair's_order": {"agree": 1, "disagree": 0}}, "PBE0-D3(BJ) against ωB97M-V": {"on_each_member's_sign": {"agree": 2, "disagree": 0}, "on_each_pair's_order": {"agree": 1, "disagree": 0}, "mean_difference": -2.6, "mean_absolute_difference_as_percent_of_the_mean_size": 4.4, "mean_absolute_difference_in_changes_between_members_as_percent_of_their_mean_size": 0.0}, "r²SCAN-D4 against ωB97M-V": {"on_each_member's_sign": {"agree": 2, "disagree": 0}, "on_each_pair's_order": {"agree": 1, "disagree": 0}, "mean_difference": -5.15, "mean_absolute_difference_as_percent_of_the_mean_size": 8.8, "mean_absolute_difference_in_changes_between_members_as_percent_of_their_mean_size": 0.8}, "LC-ωPBE-D3(BJ) against ωB97M-V": {"on_each_member's_sign": {"agree": 2, "disagree": 0}, "on_each_pair's_order": {"agree": 1, "disagree": 0}, "mean_difference": 6.35, "mean_absolute_difference_as_percent_of_the_mean_size": 10.8, "mean_absolute_difference_in_changes_between_members_as_percent_of_their_mean_size": 10.7}, "CCSD(T) against ωB97M-V": {"on_each_member's_sign": {"agree": 2, "disagree": 0}, "on_each_pair's_order": {"agree": 1, "disagree": 0}, "mean_difference": 10.8, "mean_absolute_difference_as_percent_of_the_mean_size": 18.4, "mean_absolute_difference_in_changes_between_members_as_percent_of_their_mean_size": 1.7}, "ωB97M-V in C-PCM against ωB97M-V": {"on_each_member's_sign": {"agree": 2, "disagree": 0}, "on_each_pair's_order": {"agree": 1, "disagree": 0}, "mean_difference": -8.1, "mean_absolute_difference_as_percent_of_the_mean_size": 13.8, "mean_absolute_difference_in_changes_between_members_as_percent_of_their_mean_size": 0.0}}}]}